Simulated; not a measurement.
{"series": "A free film of polar orthorhombic (Pca2₁) Hf0.5Zr0.5O2 with (111) faces, at its crystal's own lattice, with 4 × (H2O taken up) on each face of the cell, with 1 × (H⁺ taken off on the polarisation's positive face and H⁺ added on its negative one) in the cell", "what_changes": "the thickness", "about": "These values are gathered from the members' own records, and the series may have further members that aren't given here. A pair of members is compared in the methods that have both. The methods disagree on it if two put it in opposite orders, each by more than any stated margin, and it's otherwise too close to tell if one is within that margin. Signs are counted likewise. A percentage is null where the mean size is within the margin. Agreement between methods doesn't show that they're right.", "quantities": [{"quantity": "the mean surface energy of its two faces, against free H2O at 0 K, in J/m²", "methods_and_checks": ["Single points, in VASP unless another code is named, on r²SCAN+rVV10 structures that the learned potential PET-MAD searched, at 0 K with static nuclei. One-shot HSE06 is HSE06's energy and levels on r²SCAN+rVV10's orbitals, without self-consistency. It hasn't been checked against measurements. A search with twice the effort, from another seed, found a lower form, by over 0.02 J/m², in 3 of 34 films with an ending or moved ions that keep their phase. The largest gain was 0.09 J/m², or 8% of their mean surface energy. The records give the forms so found, but a film with no such start may have missed as much."], "members": [{"member": "2 layers", "note": "Its polar shift is only rough, and can be off by up to 40% of the crystal's. It's taken from its middle cations' bonded anions alone, as the film is too thin or too rearranged for their whole cages. Some of its molecules are on no cation, and its levels depend on how those are turned, so they aren't compared.", "r²SCAN+rVV10": -0.288, "r²SCAN": -0.314, "PBEsol": -0.395, "LDA": -0.72, "one-shot HSE06": -0.178, "HSE06": -0.185}, {"member": "3 layers", "note": "Some of its molecules are on no cation, and its levels depend on how those are turned, so they aren't compared.", "r²SCAN+rVV10": -0.305, "r²SCAN": -0.335, "PBEsol": -0.412, "LDA": -0.735, "one-shot HSE06": -0.2, "HSE06": -0.207}, {"member": "4 layers", "note": "Some of its molecules are on no cation, and its levels depend on how those are turned, so they aren't compared.", "r²SCAN+rVV10": -0.308, "r²SCAN": -0.329, "PBEsol": -0.398, "LDA": -0.738, "one-shot HSE06": -0.172}, {"member": "5 layers", "note": "Some of its molecules are on no cation, and its levels depend on how those are turned, so they aren't compared.", "r²SCAN+rVV10": -0.307, "r²SCAN": -0.329, "PBEsol": -0.399, "LDA": -0.74, "one-shot HSE06": -0.171}, {"member": "8 layers", "note": "Some of its molecules are on no cation, and its levels depend on how those are turned, so they aren't compared.", "r²SCAN+rVV10": -0.305, "r²SCAN": -0.328, "PBEsol": -0.397, "LDA": -0.737, "one-shot HSE06": -0.167}, {"member": "10 layers", "note": "Some of its molecules are on no cation, and its levels depend on how those are turned, so they aren't compared.", "r²SCAN+rVV10": -0.304, "r²SCAN": -0.326, "PBEsol": -0.398, "LDA": -0.736, "one-shot HSE06": -0.167}], "agreement": {"margin": 0.02, "all methods": {"on_each_member's_sign": {"agree": 6, "disagree": 0}, "on_each_pair's_order": {"agree": 0, "disagree": 0, "too_close_to_tell": 15}}, "r²SCAN against r²SCAN+rVV10": {"on_each_member's_sign": {"agree": 6, "disagree": 0}, "on_each_pair's_order": {"agree": 0, "disagree": 0, "too_close_to_tell": 15}, "mean_difference": -0.024, "mean_absolute_difference_as_percent_of_the_mean_size": 7.9, "mean_absolute_difference_in_changes_between_members_as_percent_of_their_mean_size": null}, "PBEsol against r²SCAN+rVV10": {"on_each_member's_sign": {"agree": 6, "disagree": 0}, "on_each_pair's_order": {"agree": 0, "disagree": 0, "too_close_to_tell": 15}, "mean_difference": -0.097, "mean_absolute_difference_as_percent_of_the_mean_size": 32.0, "mean_absolute_difference_in_changes_between_members_as_percent_of_their_mean_size": null}, "LDA against r²SCAN+rVV10": {"on_each_member's_sign": {"agree": 6, "disagree": 0}, "on_each_pair's_order": {"agree": 0, "disagree": 0, "too_close_to_tell": 15}, "mean_difference": -0.431, "mean_absolute_difference_as_percent_of_the_mean_size": 142.5, "mean_absolute_difference_in_changes_between_members_as_percent_of_their_mean_size": null}, "one-shot HSE06 against r²SCAN+rVV10": {"on_each_member's_sign": {"agree": 6, "disagree": 0}, "on_each_pair's_order": {"agree": 0, "disagree": 0, "too_close_to_tell": 15}, "mean_difference": 0.127, "mean_absolute_difference_as_percent_of_the_mean_size": 41.9, "mean_absolute_difference_in_changes_between_members_as_percent_of_their_mean_size": null}, "HSE06 against r²SCAN+rVV10": {"on_each_member's_sign": {"agree": 2, "disagree": 0}, "on_each_pair's_order": {"agree": 0, "disagree": 0, "too_close_to_tell": 1}, "mean_difference": 0.1, "mean_absolute_difference_as_percent_of_the_mean_size": 33.9, "mean_absolute_difference_in_changes_between_members_as_percent_of_their_mean_size": null}}}, {"quantity": "the film's energy over the compound's usual crystal, against free H2O at 0 K, in meV per cation", "methods_and_checks": ["Single points, in VASP unless another code is named, on r²SCAN+rVV10 structures that the learned potential PET-MAD searched, at 0 K with static nuclei. One-shot HSE06 is HSE06's energy and levels on r²SCAN+rVV10's orbitals, without self-consistency. It hasn't been checked against measurements. A search with twice the effort, from another seed, found a lower form, by over 0.02 J/m², in 3 of 34 films with an ending or moved ions that keep their phase. The largest gain was 0.09 J/m², or 8% of their mean surface energy. The records give the forms so found, but a film with no such start may have missed as much."], "members": [{"member": "2 layers", "note": "Its polar shift is only rough, and can be off by up to 40% of the crystal's. It's taken from its middle cations' bonded anions alone, as the film is too thin or too rearranged for their whole cages. Some of its molecules are on no cation, and its levels depend on how those are turned, so they aren't compared.", "r²SCAN+rVV10": -165.4, "r²SCAN": -167.9, "PBEsol": -224.9, "LDA": -467.0, "one-shot HSE06": -60.0, "HSE06": -64.8}, {"member": "3 layers", "note": "Some of its molecules are on no cation, and its levels depend on how those are turned, so they aren't compared.", "r²SCAN+rVV10": -105.3, "r²SCAN": -103.8, "PBEsol": -139.3, "LDA": -303.6, "one-shot HSE06": -28.1, "HSE06": -31.2}, {"member": "4 layers", "note": "Some of its molecules are on no cation, and its levels depend on how those are turned, so they aren't compared.", "r²SCAN+rVV10": -70.4, "r²SCAN": -62.0, "PBEsol": -85.7, "LDA": -218.1, "one-shot HSE06": 5.2}, {"member": "5 layers", "note": "Some of its molecules are on no cation, and its levels depend on how those are turned, so they aren't compared.", "r²SCAN+rVV10": -48.3, "r²SCAN": -38.5, "PBEsol": -57.7, "LDA": -166.2, "one-shot HSE06": 17.7}, {"member": "8 layers", "note": "Some of its molecules are on no cation, and its levels depend on how those are turned, so they aren't compared.", "r²SCAN+rVV10": -15.3, "r²SCAN": -3.4, "PBEsol": -15.1, "LDA": -87.1, "one-shot HSE06": 36.5}, {"member": "10 layers", "note": "Some of its molecules are on no cation, and its levels depend on how those are turned, so they aren't compared.", "r²SCAN+rVV10": -4.3, "r²SCAN": 8.4, "PBEsol": -1.2, "LDA": -60.9, "one-shot HSE06": 42.5}], "agreement": {"margin": 3.0, "all methods": {"on_each_member's_sign": {"agree": 2, "disagree": 4}, "on_each_pair's_order": {"agree": 15, "disagree": 0}}, "r²SCAN against r²SCAN+rVV10": {"on_each_member's_sign": {"agree": 5, "disagree": 1}, "on_each_pair's_order": {"agree": 15, "disagree": 0}, "mean_difference": 6.97, "mean_absolute_difference_as_percent_of_the_mean_size": 11.4, "mean_absolute_difference_in_changes_between_members_as_percent_of_their_mean_size": 9.9}, "PBEsol against r²SCAN+rVV10": {"on_each_member's_sign": {"agree": 5, "disagree": 0, "too_close_to_tell": 1}, "on_each_pair's_order": {"agree": 15, "disagree": 0}, "mean_difference": -19.2, "mean_absolute_difference_as_percent_of_the_mean_size": 29.7, "mean_absolute_difference_in_changes_between_members_as_percent_of_their_mean_size": 38.4}, "LDA against r²SCAN+rVV10": {"on_each_member's_sign": {"agree": 6, "disagree": 0}, "on_each_pair's_order": {"agree": 15, "disagree": 0}, "mean_difference": -149.0, "mean_absolute_difference_as_percent_of_the_mean_size": 218.6, "mean_absolute_difference_in_changes_between_members_as_percent_of_their_mean_size": 148.9}, "one-shot HSE06 against r²SCAN+rVV10": {"on_each_member's_sign": {"agree": 2, "disagree": 4}, "on_each_pair's_order": {"agree": 15, "disagree": 0}, "mean_difference": 70.5, "mean_absolute_difference_as_percent_of_the_mean_size": 103.4, "mean_absolute_difference_in_changes_between_members_as_percent_of_their_mean_size": 34.5}, "HSE06 against r²SCAN+rVV10": {"on_each_member's_sign": {"agree": 2, "disagree": 0}, "on_each_pair's_order": {"agree": 1, "disagree": 0}, "mean_difference": 87.3, "mean_absolute_difference_as_percent_of_the_mean_size": 64.5, "mean_absolute_difference_in_changes_between_members_as_percent_of_their_mean_size": 44.1}}}, {"quantity": "the energy of the change from the bare film, against free H2O at 0 K, in eV for the whole cell", "methods_and_checks": ["Single points, in VASP unless another code is named, on r²SCAN+rVV10 structures that the learned potential PET-MAD searched, at 0 K with static nuclei. One-shot HSE06 is HSE06's energy and levels on r²SCAN+rVV10's orbitals, without self-consistency. It hasn't been checked against measurements. A search with twice the effort, from another seed, found a lower form, by over 0.02 J/m², in 3 of 34 films with an ending or moved ions that keep their phase. The largest gain was 0.09 J/m², or 8% of their mean surface energy. The records give the forms so found, but a film with no such start may have missed as much."], "members": [{"member": "2 layers", "note": "Its polar shift is only rough, and can be off by up to 40% of the crystal's. It's taken from its middle cations' bonded anions alone, as the film is too thin or too rearranged for their whole cages. Some of its molecules are on no cation, and its levels depend on how those are turned, so they aren't compared.", "r²SCAN+rVV10": -10.3, "r²SCAN": -9.145, "PBEsol": -9.247, "LDA": -12.435, "one-shot HSE06": -7.743, "HSE06": -7.768}, {"member": "3 layers", "note": "Some of its molecules are on no cation, and its levels depend on how those are turned, so they aren't compared.", "r²SCAN+rVV10": -10.753, "r²SCAN": -9.57, "PBEsol": -9.607, "LDA": -12.755, "one-shot HSE06": -8.141, "HSE06": -8.164}, {"member": "4 layers", "note": "Some of its molecules are on no cation, and its levels depend on how those are turned, so they aren't compared.", "r²SCAN+rVV10": -10.98, "r²SCAN": -9.709, "PBEsol": -9.743, "LDA": -13.037, "one-shot HSE06": -8.164}, {"member": "5 layers", "note": "Some of its molecules are on no cation, and its levels depend on how those are turned, so they aren't compared.", "r²SCAN+rVV10": -11.158, "r²SCAN": -9.872, "PBEsol": -9.908, "LDA": -13.201, "one-shot HSE06": -8.308}, {"member": "8 layers", "note": "Some of its molecules are on no cation, and its levels depend on how those are turned, so they aren't compared.", "r²SCAN+rVV10": -11.68, "r²SCAN": -10.353, "PBEsol": -10.403, "LDA": -13.715, "one-shot HSE06": -8.732}, {"member": "10 layers", "note": "Some of its molecules are on no cation, and its levels depend on how those are turned, so they aren't compared.", "r²SCAN+rVV10": -12.023, "r²SCAN": -10.672, "PBEsol": -10.743, "LDA": -14.051, "one-shot HSE06": -9.031}], "agreement": {"margin": 0.03, "all methods": {"on_each_member's_sign": {"agree": 6, "disagree": 0}, "on_each_pair's_order": {"agree": 14, "disagree": 0, "too_close_to_tell": 1}}, "r²SCAN against r²SCAN+rVV10": {"on_each_member's_sign": {"agree": 6, "disagree": 0}, "on_each_pair's_order": {"agree": 15, "disagree": 0}, "mean_difference": 1.26, "mean_absolute_difference_as_percent_of_the_mean_size": 11.3, "mean_absolute_difference_in_changes_between_members_as_percent_of_their_mean_size": 12.3}, "PBEsol against r²SCAN+rVV10": {"on_each_member's_sign": {"agree": 6, "disagree": 0}, "on_each_pair's_order": {"agree": 15, "disagree": 0}, "mean_difference": 1.21, "mean_absolute_difference_as_percent_of_the_mean_size": 10.8, "mean_absolute_difference_in_changes_between_members_as_percent_of_their_mean_size": 13.3}, "LDA against r²SCAN+rVV10": {"on_each_member's_sign": {"agree": 6, "disagree": 0}, "on_each_pair's_order": {"agree": 15, "disagree": 0}, "mean_difference": -2.05, "mean_absolute_difference_as_percent_of_the_mean_size": 18.4, "mean_absolute_difference_in_changes_between_members_as_percent_of_their_mean_size": 6.6}, "one-shot HSE06 against r²SCAN+rVV10": {"on_each_member's_sign": {"agree": 6, "disagree": 0}, "on_each_pair's_order": {"agree": 14, "disagree": 0, "too_close_to_tell": 1}, "mean_difference": 2.8, "mean_absolute_difference_as_percent_of_the_mean_size": 25.1, "mean_absolute_difference_in_changes_between_members_as_percent_of_their_mean_size": 27.8}, "HSE06 against r²SCAN+rVV10": {"on_each_member's_sign": {"agree": 2, "disagree": 0}, "on_each_pair's_order": {"agree": 1, "disagree": 0}, "mean_difference": 2.56, "mean_absolute_difference_as_percent_of_the_mean_size": 24.3, "mean_absolute_difference_in_changes_between_members_as_percent_of_their_mean_size": 12.6}}}, {"quantity": "the mean surface stress, in N/m", "methods_and_checks": ["Single points, in VASP unless another code is named, on r²SCAN+rVV10 structures that the learned potential PET-MAD searched, at 0 K with static nuclei. One-shot HSE06 is HSE06's energy and levels on r²SCAN+rVV10's orbitals, without self-consistency. It hasn't been checked against measurements. A search with twice the effort, from another seed, found a lower form, by over 0.02 J/m², in 3 of 34 films with an ending or moved ions that keep their phase. The largest gain was 0.09 J/m², or 8% of their mean surface energy. The records give the forms so found, but a film with no such start may have missed as much."], "members": [{"member": "2 layers", "note": "Its polar shift is only rough, and can be off by up to 40% of the crystal's. It's taken from its middle cations' bonded anions alone, as the film is too thin or too rearranged for their whole cages. Some of its molecules are on no cation, and its levels depend on how those are turned, so they aren't compared.", "r²SCAN+rVV10": 0.8}, {"member": "3 layers", "note": "Some of its molecules are on no cation, and its levels depend on how those are turned, so they aren't compared.", "r²SCAN+rVV10": 0.82}, {"member": "4 layers", "note": "Some of its molecules are on no cation, and its levels depend on how those are turned, so they aren't compared.", "r²SCAN+rVV10": 0.93}, {"member": "5 layers", "note": "Some of its molecules are on no cation, and its levels depend on how those are turned, so they aren't compared.", "r²SCAN+rVV10": 0.95}, {"member": "8 layers", "note": "Some of its molecules are on no cation, and its levels depend on how those are turned, so they aren't compared.", "r²SCAN+rVV10": 1.07}, {"member": "10 layers", "note": "Some of its molecules are on no cation, and its levels depend on how those are turned, so they aren't compared.", "r²SCAN+rVV10": 1.31}]}, {"quantity": "the polar shift in the film's middle, as a percentage of the crystal's", "methods_and_checks": ["Single points, in VASP unless another code is named, on r²SCAN+rVV10 structures that the learned potential PET-MAD searched, at 0 K with static nuclei. One-shot HSE06 is HSE06's energy and levels on r²SCAN+rVV10's orbitals, without self-consistency. It hasn't been checked against measurements. A search with twice the effort, from another seed, found a lower form, by over 0.02 J/m², in 3 of 34 films with an ending or moved ions that keep their phase. The largest gain was 0.09 J/m², or 8% of their mean surface energy. The records give the forms so found, but a film with no such start may have missed as much. With hydrogen on the faces, the levels depend on which of several nearly tied arrangements is lowest. In 33 of our first 94 watered films with several forms, those within 0.1 eV of each other differed by over 0.5 eV in the vacuum's step, and by up to 1.9 eV, or 30% of an ionisation energy."], "members": [{"member": "2 layers", "note": "Its polar shift is only rough, and can be off by up to 40% of the crystal's. It's taken from its middle cations' bonded anions alone, as the film is too thin or too rearranged for their whole cages. Some of its molecules are on no cation, and its levels depend on how those are turned, so they aren't compared."}, {"member": "3 layers", "note": "Some of its molecules are on no cation, and its levels depend on how those are turned, so they aren't compared.", "r²SCAN+rVV10": 100.0}, {"member": "4 layers", "note": "Some of its molecules are on no cation, and its levels depend on how those are turned, so they aren't compared.", "r²SCAN+rVV10": 109.0}, {"member": "5 layers", "note": "Some of its molecules are on no cation, and its levels depend on how those are turned, so they aren't compared.", "r²SCAN+rVV10": 105.0}, {"member": "8 layers", "note": "Some of its molecules are on no cation, and its levels depend on how those are turned, so they aren't compared.", "r²SCAN+rVV10": 104.0}, {"member": "10 layers", "note": "Some of its molecules are on no cation, and its levels depend on how those are turned, so they aren't compared.", "r²SCAN+rVV10": 104.0}]}]}